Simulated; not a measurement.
{"formula": "La2CoNi3Si4", "space_group": "P-4m2", "property": "magnetic ground state among collinear orders", "method": {"name": "r²SCAN", "program": "dft", "known_error": "On metals of V to Ni other than oxides and halides in our tests, it told rightly whether a magnet has a net moment or is an antiferromagnet in 82 of 96, made strong magnets' net moments 14% too large on average, and gave moments to 13 of 22 that have no magnetic order. Its competing phases and elements may have used any of our builds. Put on one zero, their energies agreed within 0.13 meV per atom in nine of ten, but about one magnetic run in fifty ended in another state."}, "notes": ["The moments are spins alone, and a site's is that within a sphere whose radius is about 0.4 of its atom's shortest bond.", "A label such as Ni1 counts that element's sites, in the structure's order.", "The polarisation is averaged over about 0.1 eV.", "Moments that are too large can reverse the polarisation's sign, as they do in iron.", "In our tests r²SCAN made most magnetic metals' net moments too large, a few by over half. A weak moment can be several times too large, and even a large one may not be real."], "caution": "Some of these results are doubtful; see the notes after them.", "structure": {"cell": {"a": 4.086, "c": 9.762}, "sites": [["La", "2g", 0, 0.5, 0.2491], ["Co", "1a", 0, 0, 0], ["Ni", "1b", 0.5, 0.5, 0], ["Ni", "1c", 0.5, 0.5, 0.5], ["Ni", "1d", 0, 0, 0.5], ["Si", "2g", 0, 0.5, 0.6134], ["Si", "2g", 0, 0.5, 0.8849]], "relaxed_in": "r²SCAN", "starting_structure": "a guess, made by putting other elements into another crystal's structure, and relaxing or resizing it with learned potentials"}, "values": {"magnetic_order": "ferromagnetic", "kind_of_order_is_decided_in_this_method": true, "net_moment_μB_per_formula_unit": 1.73, "magnetisation_T": 0.12, "site_moments_μB": {"Co": 1.24, "Ni1": 0.31, "Ni2": 0.06, "Ni3": 0.09}, "spin_polarisation_at_fermi_level_percent": 1, "list_of_orders": [{"order": "parallel spins", "energy_meV_per_magnetic_atom": 0}, {"order": "spins opposed in none of the Co–Co pairs at 4.09 Å and all at 9.75 Å", "energy_meV_per_magnetic_atom": 6.4}, {"order": "spins opposed in all of the Co–Co pairs at 4.09 Å and none at 9.75 Å", "energy_meV_per_magnetic_atom": 25}, {"order": "spins opposed in all of the Co–Co pairs at 4.09 Å and all at 9.75 Å", "energy_meV_per_magnetic_atom": 30}]}, "ground_state": {"method": "r²SCAN", "program": "dft", "energy_above_hull_meV_per_atom": 0}, "notes_on_the_results": {"notes": ["By their coarse meshes of k-points, the list's energies can be several meV off.", "This is the lowest state found from eight collinear starts. The list's distances and energies, per Co, are from rougher runs with fewer k-points, on the structure relaxed from parallel spins. With the two compared states relaxed and with the full k-points, the best other state lies 4.2 meV per Co higher. The list leaves out further states, from +39 up."]}}